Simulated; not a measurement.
{"formula": "Zr2Rh3Ga9", "space_group": "Cmcm", "property": "plasma frequency and Fermi velocity", "method": {"name": "r²SCAN", "program": "The DFT code and BoltzTraP2 26.3.1", "known_error": "In our tests on 28 metals, its plasma frequencies missed the measured ones by 13% in the median and were mostly too high, most of all in the magnets Fe and FeSn, at 1.7 and 2.6 times the measured."}, "notes": ["The sums over the Fermi surface are at 300 K, without spin–orbit coupling. The plasma frequency is Drude's, unscreened. All electrons are taken to have one mean free path λ, which isn't calculated. Correlations that make electrons heavier are left out."], "caution": "Some of these results are doubtful; see the notes after them.", "values": {"plasma_frequency_eV": 1.42, "rms_fermi_velocity_1e5_m_per_s": 2.55, "resistivity_times_mean_free_path_1e-16_ohm_m2": 76.0, "lowest_plasma_frequency_eV": 1.19, "highest_plasma_frequency_eV": 1.66, "resistivity_times_mean_free_path_along_best_axis_1e-16_ohm_m2": 57.1, "resistivity_times_mean_free_path_along_worst_axis_1e-16_ohm_m2": 92.0}, "structure": {"cell": {"a": 12.806, "b": 7.397, "c": 9.264}, "sites": [["Zr", "8g", 0.1631, 0.1676, 0.25], ["Rh", "4a", 0, 0, 0], ["Rh", "8e", 0.328, 0, 0], ["Ga", "4c", 0, 0.8752, 0.25], ["Ga", "8f", 0, 0.3325, 0.0735], ["Ga", "8g", 0.1079, 0.5573, 0.25], ["Ga", "16h", 0.168, 0.1658, 0.5793]], "relaxed_in": "r²SCAN", "starting_structure": "a guess, made by putting other elements into another crystal's structure, and relaxing or resizing it with learned potentials"}, "ground_state": {"method": "r²SCAN", "program": "dft", "energy_above_hull_meV_per_atom": 0, "magnetic_order": "none"}, "notes_on_the_results": {"notes": ["The plasma frequency is 1.66 eV along b, 1.38 along a and 1.19 along c, with a root mean square of 1.42. On their own k-mesh, these sums have 0.19 states per eV and atom at the Fermi level.", "The resistivity times λ is 57.1 × 10⁻¹⁶ Ω m² along b, 90.0 along a and 92.0 along c, with a harmonic mean of 76.0.", "A check of the slopes at some points suggests that the interpolation makes the plasma frequency about 5% too low.", "In this method it has few carriers, whose number rests on a slight overlap of the bands, so these figures are only rough.", "The remaining notes are on the crystal's structure and ground state.", "The ground state's bands, in r²SCAN, touch or overlap only slightly, and that functional can close a real gap."]}, "run_times": {"this_property": ["r²SCAN single point with band energies, 31 runs (28 atoms, 135 k-points): from 25 s (bands at 40 k-points) to 4.3 min (bands at 320 k-points) on 16 vCPUs, summing to 72 min.", "BoltzTraP2, band interpolation and Boltzmann transport, 5 runs (28 atoms): from 3 s (7 bands, 40 irreducible k-points) to 13 s (9 bands, 1,546 irreducible k-points) on 4 vCPUs (Intel Xeon), summing to 26 s.", "BoltzTraP2, band interpolation and Boltzmann transport, 2 runs (28 atoms, 9 bands): 53 s (4,125 irreducible k-points) and 8.1 min (11,655 irreducible k-points) on 32 vCPUs.", "Together these used 24 vCPU-hours."]}}